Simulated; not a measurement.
{"film": "amorphous InGaZnO₄ of low density (4.75 g/cm³)", "defect": "an oxygen vacancy", "series": "Oxygen vacancies in amorphous InGaZnO₄ of low density (4.75 g/cm³), from site to site", "method": "Plane-wave PAW DFT in our DFT code, at the one k-point (¼, ¼, ¼) and at the film's own fixed lattice. r²SCAN found the structures, with the middle of a smooth cutoff at 330 eV in the searches and then at 540 eV. HSE06, DD-PBE0 and HISS are single points at those structures, at 510 eV. DD-PBE0 has 1/ε∞ = 0.337 of exact exchange, by the film's calculated ε∞, and HISS is a double range-separated hybrid. An even number of electrons was relaxed without spin, and then tested for a lower magnetic state in r²SCAN, but in the hybrids only at saddles with a narrow gap. \"HSE06, relaxed\" is no single point, but has each structure converged again in HSE06. At each charge DFT relaxed starting structures about the site, and for a full shell that stayed there a learned potential proposed more. The lowest form at the site was taken, which needn't be the lowest in the cell. Where hops were searched, it then settled, step by step, into any lower minimum that it reaches with its electrons kept, either over less than 0.2 eV or, if that minimum is no hop away, by a way no higher than its lowest hop. Values are for the settled form unless they say otherwise. A vacancy lies at that O site of the perfect film which is left over when all O are matched to those by the least movement, so it can move while trapped electrons stay on some of the same metals. An ionised one often settles at another site, and its main level then includes that move. Annealing, which wasn't done, would let an ionised one find lower sites and the glass close up further about it, and so raise its levels. A hop moves an O or H by over 1.5 Å to another site, or changes what an H is bonded to. It keeps any trapped electrons at every minimum and saddle on its way, and in r²SCAN has a barrier back of at least 0.15 eV. Its barrier is r²SCAN's highest saddle over the start, with no zero-point energy or correction for images. Where it has several, those within 0.1 eV of that one were tested too, and some lower ones, as where its prefactor is large. Its rate adds the waiting time over any of them that lengthens the wait by a quarter or more in some method. An untested one may still be the slowest. A rate is along that one way, and counts no time in any minimum but the start. A hop's end may fall further. A single hop may be undone, so these aren't the activation energies of diffusion. Climbing-image nudged elastic bands (NEBs) ran towards the likeliest neighbouring minima. A saddle was sought at each hump, and any that converged was relaxed down both sides, until saddles, or NEBs with no hump, joined the two ends, or a few rounds had run. The lowest hops found are given, with each sort of end in turn. Rates are from harmonic transition-state theory with quantum modes and no thermal expansion, times Skodje and Truhlar's tunnelling factor for a parabolic barrier. A prefactor is one saddle's rate divided by exp(−barrier/kT), so it includes the zero-point energy, which the barrier leaves out. Every method's rate has r²SCAN's prefactor, in which any other mode within 15 cm⁻¹ of zero counts as 15. The modes are the whole cell's, at the lower cutoff. Structures and charges are r²SCAN's. In, Ga and Zn count as bonded to O within 2.65, 2.35 and 2.5 Å, and to H within 2.45, 2.2 and 2.25. A bond to O is broken or made if it passes that by 0.15 Å on both sides. Coordinates are in Å from the O, the vacant site, the H or the middle of two H.", "film's_making": "The film is modelled by 8 cubic, periodic and stoichiometric cells of 168 atoms, with no surface and no hydrogen of their own. A learned potential cooled each from a melt, at 10 K/ps from 1,900 to 700 K, in a swollen box that it then released, which left it less dense, with wider voids. r²SCAN relaxed the cells to zero pressure, though a cube keeps a shear stress of about 1 GPa, and aged them: it put a vacancy (neutral, and +2) or a proton at each O, or a hydride beside each metal atom, relaxed, undid that and relaxed again, and kept any form that was over 0.04 eV lower with no O–O or metal–metal bond. A wider search can still find lower ones. A sputtered or ALD film isn't made so, and its structure may differ.", "known_errors": "At 34 sites r²SCAN's search was repeated with twice the effort and another seed. Of their 50 lowest barriers, 37 stayed within 0.05 eV. The rest moved by a median of 24%, and three several-fold, mostly as the defect began in another form. At the full cutoff and with opposite finite differences, 12 hops' r²SCAN prefactors moved by 0.08 of a decade (root mean square; 20%), but the harmonic approximation itself wasn't tested. Converged again in cells eight times as large, in r²SCAN at the lower cutoff, 61 barriers moved by 0.10 eV (root mean square; 12% of their mean), and most where the defect rearranges the film widely. Nine more had saddles whose filled level lay over r²SCAN's conduction edge or within 0.3 eV of it, and at least four of those ionised. Even with their electrons kept at the defect, the nine fell by 25% on average (17% in HSE06 at those structures), and two by over 75%. At the same structures, 31 r²SCAN barriers differed in VASP by 0.05 eV (root mean square; 6%). Against the RPA at the same structures, 36 barriers of defects with H were on average 12% lower in r²SCAN, and 7 to 8% in HSE06 and DD-PBE0, while HISS's scattered by 12%. For 24 of bare vacancies, the root mean square difference was 5% in HSE06 and DD-PBE0, 10% in r²SCAN and 14% in HISS. ", "lab_check": "We found no measured barrier or rate that is known to be this defect's, so these values are unchecked. Models of films' anneals and transistors' drift that were built on like calculations have missed their tests against measurements.", "cell": {"atoms": "In24 Ga24 Zn24 O96", "side_Å": 13.77, "film's_density_g/cm³": 4.75}, "site": "cell 5, site 150 (In2Ga), an O that was chosen at random, apart from its cell's others", "charges": [{"charge": "+2", "start": {"vacant_O_site_in_the_perfect_film": {"its_metals_(and_how_many_O_each_has)": "Ga at 1.82 Å (4 O), In at 2.06 Å (5 O), In at 2.11 Å (5 O)", "Bader_charge_e": -1.29, "electron's_potential_energy_over_the_mean_at_O_eV": 0.25}}, "search": "9 relaxations at neighbouring places, 16 NEBs and 18 saddles, after pooling with another search in this cell", "hops": [{"hop": "the vacancy moves", "saddles_on_the_way": 1, "film's_change": {"furthest_move": "O by 1.77 Å", "move_over_0.5_Å": "3 O, 1 Ga and 1 In", "bonds_broken": "1 In–O and 1 Ga–O", "bonds_made": "1 In–O, 1 Ga–O and 2 Zn–O"}, "saddle": {"its_unstable_mode_moves_most": "O", "moving_O's_metals": "Ga at 1.80 Å (3 O), In at 2.16 Å (4 O), In at 2.33 Å (5 O)", "atoms_within_3.5_Å_of_the_moving_O_xyz": "O 0.00 0.00 0.00; Ga -1.03 1.48 -0.06; In 1.85 0.08 1.11; In 1.06 -1.26 -1.65; O 2.42 -1.48 -0.08; In -0.80 -1.43 2.42; O -0.13 3.01 -0.08; O 1.23 -1.20 2.56; O -2.79 1.42 -0.25; O -2.12 -2.28 1.10; O -0.59 -2.67 -2.00; O 0.45 -0.28 -3.35; O 2.48 1.92 1.36", "imaginary_wavenumber_cm⁻¹": 44}, "end": {"metals_about_the_emptied_site": "In2GaZn"}, "end_over_the_start_eV": {"r²SCAN": -0.14, "HSE06": -0.14, "DD-PBE0": -0.14, "HISS": -0.1, "HSE06, relaxed": -0.15}, "barrier_eV": {"r²SCAN": 0.6, "HSE06": 0.64, "DD-PBE0": 0.72, "HISS": 0.8, "HSE06, relaxed": 0.64}, "barrier's_range_across_methods": {"eV": 0.2, "percent_of_their_mean": 30}, "zero-point_change_eV": -0.05, "rates": {"100 °C": {"prefactor_THz": 12.0, "log10_of_the_rate_per_second": {"r²SCAN": 5.0, "HSE06": 4.4, "DD-PBE0": 3.4, "HISS": 2.2, "HSE06, relaxed": 4.4}, "range_in_decades": 2.8}, "250 °C": {"prefactor_THz": 9.8, "log10_of_the_rate_per_second": {"r²SCAN": 7.2, "HSE06": 6.8, "DD-PBE0": 6.1, "HISS": 5.3, "HSE06, relaxed": 6.8}, "range_in_decades": 2.0}, "400 °C": {"prefactor_THz": 9.0, "log10_of_the_rate_per_second": {"r²SCAN": 8.5, "HSE06": 8.1, "DD-PBE0": 7.6, "HISS": 7.0, "HSE06, relaxed": 8.2}, "range_in_decades": 1.5}}}, {"hop": "the vacancy moves", "saddles_on_the_way": 2, "film's_change": {"furthest_move": "O by 1.98 Å", "move_over_0.5_Å": "4 O, 1 Ga and 2 Zn", "bonds_broken": "1 In–O, 1 Ga–O and 3 Zn–O", "bonds_made": "1 Ga–O and 3 Zn–O"}, "saddle": {"its_unstable_mode_moves_most": "O", "moving_O's_metals": "In at 1.98 Å (4 O), In at 1.99 Å (4 O)", "atoms_within_3.5_Å_of_the_moving_O_xyz": "O 0.00 0.00 0.00; In -0.92 -1.51 0.90; In 1.83 -0.03 -0.78; Ga -0.65 1.33 -2.15; O 0.77 0.18 -2.63; O -1.45 -0.39 2.58; O 0.12 2.78 -1.35; O -1.29 2.65 1.36; O 2.82 1.62 -0.26; O -2.43 1.07 -1.94; O -1.91 -2.64 -0.51; Ga -1.70 1.42 2.71", "imaginary_wavenumber_cm⁻¹": 66}, "end": {"metals_about_the_emptied_site": "In2Zn2"}, "end_over_the_start_eV": {"r²SCAN": 0.15, "HSE06": 0.21, "DD-PBE0": 0.29, "HISS": 0.37, "HSE06, relaxed": 0.21}, "barrier_eV": {"r²SCAN": 0.94, "HSE06": 0.99, "DD-PBE0": 1.06, "HISS": 1.13, "HSE06, relaxed": 0.99}, "barrier's_range_across_methods": {"eV": 0.19, "percent_of_their_mean": 19}, "zero-point_change_eV": -0.03, "rates": {"100 °C": {"prefactor_THz": 7.9, "log10_of_the_rate_per_second": {"r²SCAN": 0.2, "HSE06": -0.5, "DD-PBE0": -1.5, "HISS": -2.4, "HSE06, relaxed": -0.5}, "range_in_decades": 2.6}, "250 °C": {"prefactor_THz": 7.2, "log10_of_the_rate_per_second": {"r²SCAN": 3.8, "HSE06": 3.3, "DD-PBE0": 2.6, "HISS": 2.0, "HSE06, relaxed": 3.3}, "range_in_decades": 1.9}, "400 °C": {"prefactor_THz": 6.9, "log10_of_the_rate_per_second": {"r²SCAN": 5.8, "HSE06": 5.4, "DD-PBE0": 4.9, "HISS": 4.4, "HSE06, relaxed": 5.4}, "range_in_decades": 1.4}}}, {"hop": "the vacancy moves", "saddles_on_the_way": 2, "at_the_highest": "a rearrangement on the way", "film's_change": {"furthest_move": "O by 1.99 Å", "move_over_0.5_Å": "6 O, 2 Ga, 2 Zn and 1 In", "bonds_broken": "2 Ga–O and 3 Zn–O", "bonds_made": "2 In–O, 2 Ga–O and 2 Zn–O"}, "saddle": {"its_unstable_mode_moves_most": "O", "moving_O's_metals": "Ga at 1.84 Å (4 O), Ga at 1.86 Å (4 O)", "atoms_within_3.5_Å_of_the_moving_O_xyz": "O 0.00 0.00 0.00; Ga -0.07 0.00 -1.84; Ga -0.84 -0.19 1.65; O 0.83 1.66 -1.97; O -0.78 -2.02 1.79; Ga 0.71 2.84 -0.30; In 0.14 -3.05 0.25; O -2.60 0.38 1.62; O -1.73 -0.11 -2.55; O -0.02 0.62 3.15; O 1.18 -1.04 -2.85; In 2.73 -1.40 -1.41; O 2.11 -2.66 0.05; Zn -2.78 1.93 0.48", "imaginary_wavenumber_cm⁻¹": 112}, "end": {"metals_about_the_emptied_site": "Ga2Zn"}, "end_over_the_start_eV": {"r²SCAN": 0.81, "HSE06": 0.82, "DD-PBE0": 0.87, "HISS": 0.91, "HSE06, relaxed": 0.81}, "barrier_eV": {"r²SCAN": 1.0, "HSE06": 1.03, "DD-PBE0": 1.08, "HISS": 1.13, "HSE06, relaxed": 1.01}, "barrier's_range_across_methods": {"eV": 0.13, "percent_of_their_mean": 12}, "zero-point_change_eV": -0.02, "rates": {"100 °C": {"prefactor_THz": 8.2, "log10_of_the_rate_per_second": {"r²SCAN": -0.6, "HSE06": -1.0, "DD-PBE0": -1.7, "HISS": -2.3, "HSE06, relaxed": -0.7}, "range_in_decades": 1.7}, "250 °C": {"prefactor_THz": 7.9, "log10_of_the_rate_per_second": {"r²SCAN": 3.3, "HSE06": 3.0, "DD-PBE0": 2.5, "HISS": 2.0, "HSE06, relaxed": 3.2}, "range_in_decades": 1.2}, "400 °C": {"prefactor_THz": 7.9, "log10_of_the_rate_per_second": {"r²SCAN": 5.4, "HSE06": 5.2, "DD-PBE0": 4.8, "HISS": 4.4, "HSE06, relaxed": 5.3}, "range_in_decades": 1.0}}}]}, {"charge": "0", "start": {"vacant_O_site_in_the_perfect_film": {"its_metals_(and_how_many_O_each_has)": "Ga at 1.82 Å (4 O), In at 2.06 Å (5 O), In at 2.11 Å (5 O)", "Bader_charge_e": -1.29, "electron's_potential_energy_over_the_mean_at_O_eV": 0.25}, "trapped_electrons": {"of_the_highest_filled_level": "Ga with 3 O has 20% (and gains 0.69 e), In with 4 O has 14% (and gains 0.45 e)", "closest_of_those_metals": "Ga–In at 2.88 Å, against 3.64 in the perfect film"}}, "search": "10 relaxations at neighbouring places, 18 NEBs and 18 saddles", "ionising": "It can give electrons to the conduction band. In r²SCAN the lowest such way found has its top 0.47 eV over the start. That is only an upper bound, and has no rate, since the band lies well over its true edge at this k-point. That way is lower than any hop that was found at this charge, so in r²SCAN it would probably ionise first.", "hops": [{"hop": "the vacancy moves", "saddles_on_the_way": 2, "film's_change": {"furthest_move": "O by 3.56 Å", "move_over_0.5_Å": "2 O and 1 Ga", "bonds_broken": "2 In–O and 1 Zn–O", "bonds_made": "2 In–O and 1 Ga–O"}, "saddle": {"its_unstable_mode_moves_most": "O", "moving_O's_metals": "In at 2.08 Å (5 O), Zn at 2.13 Å (4 O), In at 2.27 Å (3 O), In at 2.58 Å (5 O)", "atoms_within_3.5_Å_of_the_moving_O_xyz": "O 0.00 0.00 0.00; In -0.14 0.05 -2.07; Zn 0.87 -1.55 1.17; In 1.79 0.91 1.05; In -1.61 -0.07 2.02; O 0.40 -0.01 2.60; O -0.33 -2.73 0.39; O -1.42 1.71 -1.86; In -2.14 -2.34 -0.54; O 1.01 2.84 1.23; O -3.02 -1.07 0.83; O -1.70 -1.42 -2.48; O 0.94 -1.66 -2.87", "imaginary_wavenumber_cm⁻¹": 49}, "end": {"trapped_electrons": {"of_the_highest_filled_level": "In with 3 O has 23% (and gains 0.77 e), In with 4 O has 11% (and gains 0.40 e)", "closest_of_those_metals": "In–In at 2.90 Å, against 3.24 in the perfect film"}, "metals_about_the_emptied_site": "In2Zn"}, "end_over_the_start_eV": {"r²SCAN": -0.41, "HSE06": -0.46, "DD-PBE0": -0.6, "HISS": -0.71, "HSE06, relaxed": -0.46}, "barrier_eV": {"r²SCAN": 1.36, "HSE06": 1.45, "DD-PBE0": 1.5, "HISS": 1.56, "HSE06, relaxed": 1.45}, "barrier's_range_across_methods": {"eV": 0.2, "percent_of_their_mean": 13}, "zero-point_change_eV": 0.01, "rates": {"100 °C": {"prefactor_THz": 13.0, "log10_of_the_rate_per_second": {"r²SCAN": -5.2, "HSE06": -6.4, "DD-PBE0": -7.2, "HISS": -7.9, "HSE06, relaxed": -6.4}, "range_in_decades": 2.6}, "250 °C": {"prefactor_THz": 16.0, "log10_of_the_rate_per_second": {"r²SCAN": 0.1, "HSE06": -0.8, "DD-PBE0": -1.3, "HISS": -1.8, "HSE06, relaxed": -0.7}, "range_in_decades": 1.9}, "400 °C": {"prefactor_THz": 17.0, "log10_of_the_rate_per_second": {"r²SCAN": 3.0, "HSE06": 2.4, "DD-PBE0": 2.0, "HISS": 1.6, "HSE06, relaxed": 2.4}, "range_in_decades": 1.5}}}]}], "note_on_the_runs": "A run of rough relaxations has up to four, with the time of all and the steps of the longest.", "run_times": ["rough r²SCAN relaxations of a search, in our DFT code, 6 runs (167 atoms): 135 to 406 s each on 8 vCPUs (AMD EPYC).", "rough r²SCAN bands, with their saddles and descents, in our DFT code, 34 runs (167 atoms): 179 to 1,840 s each on 8 vCPUs (AMD EPYC, Intel Xeon).", "a rough r²SCAN saddle and its descents, in our DFT code (167 atoms): 617 s on 4 vCPUs (Intel Xeon).", "r²SCAN saddle search and single point, in our DFT code, 5 runs (167 atoms): 307 to 593 s each on 8 vCPUs (AMD EPYC, AMD EPYC 9755).", "single points in HSE06, DD-PBE0, HISS, with the search for lower states, in our DFT code, 2 runs (167 atoms): 41 to 43 s each on one H100.", "HSE06 saddle search and single point, in our DFT code (167 atoms): 36 s on one H100.", "r²SCAN relaxation and single point, in our DFT code, 4 runs (167 atoms): 264 to 346 s each on 8 vCPUs (AMD EPYC, AMD EPYC 9755).", "HSE06 relaxation and single point, in our DFT code (167 atoms): 25 s on one H100.", "the whole cell's rough r²SCAN force constants, by finite differences, in our DFT code, 5 runs (167 atoms): 206 to 224 s each on one H200.", "the whole cell's rough r²SCAN force constants, by finite differences, in our DFT code, 2 runs (167 atoms): 195 to 256 s each on one H100.", "single points in HSE06, DD-PBE0, HISS, with the search for lower states, in our DFT code, 6 runs (167 atoms): 42 to 107 s each on one H200.", "HSE06 saddle search and single point, in our DFT code, 3 runs (167 atoms): 32 to 37 s each on one H200.", "HSE06 relaxation and single point, in our DFT code, 3 runs (167 atoms): 23 to 29 s each on one H200.", "single points in r²SCAN, HSE06, DD-PBE0, HISS, with the search for lower states, in our DFT code, 4 runs (167 atoms): 45 to 254 s each on one H100."]}